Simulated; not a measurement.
{"formula": "Ca2GdTaO6", "space_group": "Pc", "property": "refractive index and optical absorption", "method": {"name": "r²SCAN by independent particles, moved to HSE06's gap, without excitons, local fields, phonons or spin–orbit coupling", "program": "dft", "known_error": "We have no test on magnets, and in our tests on 54 other crystals with direct gaps over 1.2 eV, it missed the refractive index measured below the gap by 3% on average."}, "notes": ["In a magnet one shift for all transitions is crude, and those within an ion's own shell, which colour many such crystals, are missing. r²SCAN misplaces the f levels of Gd, so the transitions from or to them are unreliable.", "The onsets share the error of HSE06's gap. In our tests on 35 oxides of early transition metals to which it gave over 4 eV, HSE06's gap was always wider than the measured one, mostly an edge of absorption, by 1.0 eV on average.", "The remaining notes are on the crystal's structure and ground state.", "In a wide-gap oxide of Ti, V, Nb, Ta, Mo or W, the gap in r²SCAN is typically 0 to 15% below the measured edge of absorption, by our tests.", "r²SCAN can choose the wrong magnetic order, or give one to a crystal that really has none."], "caution": "The crystal's structure or ground state is in some doubt; see the notes after the results.", "structure": {"cell": {"a": 5.559, "b": 5.859, "c": 9.767, "beta": 124.21}, "sites": [["Ca", "2a", 0, 0.1966, 0], ["Ca", "2a", 0.2297, 0.245, 0.7458], ["Gd", "2a", 0.454, 0.3129, 0.4878], ["Ta", "2a", 0.7305, 0.246, 0.2459], ["O", "2a", 0.0863, 0.0756, 0.3067], ["O", "2a", 0.3915, 0.4276, 0.1957], ["O", "2a", 0.4989, 0.0436, 0.6716], ["O", "2a", 0.6214, 0.3119, 0.0183], ["O", "2a", 0.8259, 0.188, 0.4751], ["O", "2a", 0.9886, 0.477, 0.8251]], "relaxed_in": "r²SCAN", "starting_structure": "a guess, made by putting other elements into another crystal's structure, and relaxing or resizing it with learned potentials"}, "values": {"refractive_index_at_long_wavelengths": 1.96, "electronic_permittivity": 3.84, "refractive_index_at_589_nm": 1.99, "refractive_index_at_589_nm_by_polarisation": {"at 16° from c": 1.96, "along b": 2.0, "at 18° from a": 2.01}, "birefringence_at_long_wavelengths": 0.04, "birefringence_at_589_nm": 0.043, "abbe_number": 43, "onset_of_direct_absorption_at_1_per_μm_eV": 6.16, "onset_above_band_gap_eV": 0.14, "onset_of_direct_absorption_at_10_per_μm_eV": 6.39, "direct_absorption_at_589_nm_per_μm": 0, "efficiency_of_an_ideal_solar_cell_0.5_μm_thick_by_direct_absorption_percent": 0.0}, "ground_state": {"method": "r²SCAN", "program": "dft", "energy_above_hull_meV_per_atom": 4, "magnetic_order": "ferromagnetic", "kind_of_order_is_decided_in_this_method": false}, "notes_on_the_results": {"notes": ["Every transition is moved up by 1.38 eV, which makes the least direct gap 6.10 eV, as in HSE06. The band gap in HSE06 is 6.02 eV, and without a phonon or the flip of a spin nothing is absorbed between the two.", "The transition across r²SCAN's least direct gap, at Γ, is weak: its Kane energy 2|p|²/m is 0.31 eV, as a mean over polarisations. The first transition at that point whose mean Kane energy is 1 eV or more lies 0.35 eV higher.", "The polarisations' onsets lie close together: their spread, from where one reaches 1 per μm to where all do, is 0.07 eV.", "Up to 13 eV, the mean ε₂, smoothed by 0.1 eV, has peaks of 5.3 at 7.3 eV, 5.0 at 9.8 eV and 4.6 at 12.0 eV.", "The remaining notes are on the crystal's structure and ground state.", "Learned potentials relaxed some other structures of this formula and put them higher, and DFT didn't calculate them, so one may still be lower.", "The magnetic order is undecided, since the lowest states are too close to rank with confidence.", "The gap depends on the order: in r²SCAN and on the same k-points, another state, with opposed spins and no net moment, has a gap that is 0.11 eV wider."]}, "run_times": {"this_property": ["HSE06 single point with band energies (20 atoms, 24 k-points, bands at 8 k-points, spin-polarised): 1.7 min on 16 vCPUs (Intel Xeon).", "r²SCAN single point with independent-particle optics (20 atoms, 150 k-points, 75-point k-mesh for the optics, 206 bands, k·p interpolation between the k-points, spin-polarised): 2.6 min on 16 vCPUs (Intel Xeon).", "r²SCAN single point with independent-particle optics (20 atoms, 150 k-points, 1 k-point for the optics, 91 empty bands, spin-polarised): 2.2 min on 16 vCPUs (Intel Xeon).", "Together these used 1.7 vCPU-hours."]}}